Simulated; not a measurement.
{"formula": "Mn2ZnIn", "space_group": "P4/mmm", "property": "magnetic ground state among collinear orders", "method": {"name": "r²SCAN", "program": "dft", "known_error": "On metals of V to Ni other than oxides and halides in our tests, it told rightly whether a magnet has a net moment or is an antiferromagnet in 82 of 96, made strong magnets' net moments 14% too large on average, and gave moments to 13 of 22 that have no magnetic order. Its competing phases and elements may have used any of our builds. Put on one zero, their energies agreed within 0.13 meV per atom in nine of ten, but about one magnetic run in fifty ended in another state."}, "notes": ["The moments are spins alone, and a site's is that within a sphere whose radius is about 0.4 of its atom's shortest bond.", "Plain r²SCAN's moments in the antiferromagnetic metals that we tested were about right where the measured ones are large, but 1 to 2 μB too high where those are about 2 μB or less. Plain r²SCAN also gives moments, small or large, to many metals that have no magnetic order.", "r²SCAN's large moments on Mn made several metals' volumes over 5% too large in our tests."], "caution": "Some of these results are doubtful; see the notes after them.", "structure": {"cell": {"a": 4.115, "c": 3.874}, "sites": [["Mn", "2e", 0, 0.5, 0.5], ["Zn", "1a", 0, 0, 0], ["In", "1c", 0.5, 0.5, 0]], "relaxed_in": "r²SCAN", "starting_structure": "a guess, made by putting other elements into a known structure and scaling its cell"}, "values": {"magnetic_order": "antiferromagnetic", "kind_of_order_is_decided_in_this_method": true, "net_moment_μB_per_formula_unit": 0.0, "site_moments_μB": {"Mn": [3.88, -3.88]}, "list_of_orders": [{"order": "the ground state's order (spins opposed in half of the Mn–Mn pairs at 2.90 Å, all at 3.93 Å and half at 4.11 Å)", "energy_meV_per_magnetic_atom": -37}, {"order": "spins opposed in none of the Mn–Mn pairs at 2.90 Å, all at 3.93 Å and none at 4.11 Å", "energy_meV_per_magnetic_atom": -21}, {"order": "parallel spins", "energy_meV_per_magnetic_atom": 0}, {"order": "spins opposed in half of the Mn–Mn pairs at 2.90 Å, none at 3.93 Å and half at 4.11 Å", "energy_meV_per_magnetic_atom": 58}, {"order": "spins opposed in all of the Mn–Mn pairs at 2.90 Å, none at 3.93 Å and none at 4.11 Å", "energy_meV_per_magnetic_atom": 64}]}, "ground_state": {"method": "r²SCAN", "program": "dft", "energy_above_hull_meV_per_atom": 31}, "notes_on_the_results": {"notes": ["By their coarse meshes of k-points, the list's energies can be several meV off.", "Spins are opposed in half of the Mn–Mn pairs at 2.91 Å and in all at 3.87 Å.", "This is the lowest state found from nine collinear starts. The list's distances and energies, per Mn, are from rougher runs with fewer k-points, on the structure relaxed from parallel spins. With the two compared states relaxed and with the full k-points, this state lies 34 meV per Mn below parallel spins. The list leaves out further states, from +1.6 up.", "By our own fit to the orders' energies, the couplings compete. So a non-collinear order, which this search leaves out, may be lower."]}}